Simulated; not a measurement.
{"series": "Paramagnetic Co as an interstitial, at the charge +1, with S = 1", "what_changes": "the host or the site, and with them perhaps the atom that holds the spin", "about": "These values are gathered from the members' own records, and the series may have further members that aren't given here. A pair of members is compared in the methods that have both. The methods disagree on it if two put it in opposite orders, each by more than any stated margin, and it's otherwise too close to tell if one is within that margin. Signs are counted likewise. A percentage is null where the mean size is within the margin. Agreement between methods doesn't show that they're right.", "quantities": [{"quantity": "the isotropic hyperfine coupling of ⁵⁹Co, in MHz", "methods_and_checks": ["These are calculated by DFT in VASP, in HSE06, a dielectric-dependent PBE0, r²SCAN and PBEsol, all at HSE06's static structure, with no spin–orbit coupling. Even in the hybrids, a small isotropic part can be off by tens of per cent or more for that reason, as each record's tests on radicals show. Each cell has one k-point. For the same spin density a coupling goes as 1/S. Against measured couplings, HSE06's median error in size was 7% for nuclei other than transition-metal guests' own, which passed our check, and 39% for those, which missed it: d³ and d⁵ ions were too small, and the d⁷ and d⁸ ions of Co, Ni and Cu too large."], "members": [{"member": "Co_i(+1) in 4H-SiC", "HSE06": -147.0, "DD-PBE0": -137.0, "PBEsol": -112.0}, {"member": "Co_i(+1) in SiGe, ordered as zinc blende (the real alloy is random)", "HSE06": -123.0, "DD-PBE0": -107.0, "PBEsol": -91.9}, {"member": "Co_i(+1) in germanium", "HSE06": -117.0, "DD-PBE0": -99.7, "PBEsol": -89.8}, {"member": "Co_i(+1) in monoclinic HfO₂", "HSE06": -114.0, "DD-PBE0": -107.0, "PBEsol": -50.3}, {"member": "Co_i(+1) in silicon", "HSE06": -123.0, "DD-PBE0": -108.0, "PBEsol": -88.8}, {"member": "Co_i(+1) in wurtzite GaN", "HSE06": -151.0, "DD-PBE0": -147.0, "PBEsol": -127.0}, {"member": "Co_i(+1) in zinc-blende GaAs", "HSE06": -136.0, "DD-PBE0": -119.0, "PBEsol": -107.0}, {"member": "Co_i(+1) in α-Al₂O₃", "HSE06": -189.0, "DD-PBE0": -198.0, "PBEsol": -160.0}]}, {"quantity": "the net spin in the space that is nearer to the guest than to any other atom, in electrons", "methods_and_checks": ["These are calculated by DFT in VASP, in HSE06, a dielectric-dependent PBE0, r²SCAN and PBEsol, all at HSE06's static structure, with no spin–orbit coupling. Even in the hybrids, a small isotropic part can be off by tens of per cent or more for that reason, as each record's tests on radicals show. Each cell has one k-point. For the same spin density a coupling goes as 1/S. Against measured couplings, HSE06's median error in size was 7% for nuclei other than transition-metal guests' own, which passed our check, and 39% for those, which missed it: d³ and d⁵ ions were too small, and the d⁷ and d⁸ ions of Co, Ni and Cu too large."], "members": [{"member": "Co_i(+1) in 4H-SiC", "HSE06": 1.691, "DD-PBE0": 1.617, "r²SCAN": 1.592, "PBEsol": 1.433}, {"member": "Co_i(+1) in SiGe, ordered as zinc blende (the real alloy is random)", "HSE06": 1.849, "DD-PBE0": 1.646, "r²SCAN": 1.709, "PBEsol": 1.398}, {"member": "Co_i(+1) in germanium", "HSE06": 1.886, "DD-PBE0": 1.7, "r²SCAN": 1.786, "PBEsol": 1.49}, {"member": "Co_i(+1) in monoclinic HfO₂", "HSE06": 1.917, "DD-PBE0": 1.907, "r²SCAN": 1.873, "PBEsol": 1.808}, {"member": "Co_i(+1) in silicon", "HSE06": 1.807, "DD-PBE0": 1.595, "r²SCAN": 1.637, "PBEsol": 1.3}, {"member": "Co_i(+1) in wurtzite GaN", "HSE06": 1.826, "DD-PBE0": 1.8, "r²SCAN": 1.772, "PBEsol": 1.676}, {"member": "Co_i(+1) in zinc-blende GaAs", "HSE06": 1.897, "DD-PBE0": 1.785, "r²SCAN": 1.823, "PBEsol": 1.64}, {"member": "Co_i(+1) in α-Al₂O₃", "HSE06": 1.84, "DD-PBE0": 1.855, "r²SCAN": 1.806, "PBEsol": 1.749}], "agreement": {"margin": 0.02, "all methods": {"on_each_member's_sign": {"agree": 8, "disagree": 0}, "on_each_pair's_order": {"agree": 16, "disagree": 7, "too_close_to_tell": 5}}, "DD-PBE0 against HSE06": {"on_each_member's_sign": {"agree": 8, "disagree": 0}, "on_each_pair's_order": {"agree": 17, "disagree": 5, "too_close_to_tell": 6}, "mean_difference": -0.101, "mean_absolute_difference_as_percent_of_the_mean_size": 5.7, "mean_absolute_difference_in_changes_between_members_as_percent_of_their_mean_size": 138.3}, "r²SCAN against HSE06": {"on_each_member's_sign": {"agree": 8, "disagree": 0}, "on_each_pair's_order": {"agree": 19, "disagree": 1, "too_close_to_tell": 8}, "mean_difference": -0.0894, "mean_absolute_difference_as_percent_of_the_mean_size": 4.9, "mean_absolute_difference_in_changes_between_members_as_percent_of_their_mean_size": 71.8}, "PBEsol against HSE06": {"on_each_member's_sign": {"agree": 8, "disagree": 0}, "on_each_pair's_order": {"agree": 16, "disagree": 7, "too_close_to_tell": 5}, "mean_difference": -0.277, "mean_absolute_difference_as_percent_of_the_mean_size": 15.1, "mean_absolute_difference_in_changes_between_members_as_percent_of_their_mean_size": 241.4}}}]}